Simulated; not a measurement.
{"series": "Core-level shifts of the host's atoms around native defects in zinc-blende GaP", "what_changes": "the defect, its site and its charge", "about": "These values are gathered from the members' own records, and the series may have further members that aren't given here. A pair of members is compared in the methods that have both. The methods disagree on it if two put it in opposite orders, each by more than any stated margin, and it's otherwise too close to tell if one is within that margin. Signs are counted likewise. A percentage is null where the mean size is within the margin. Agreement between methods doesn't show that they're right.", "quantities": [{"quantity": "the Ga 2p shift of the defect's own Ga, or else of the one whose bonds it changes most, or if our count of bonds finds none, of the one within 5.5 Å that has the largest initial-state shift, against its own site in the perfect crystal (or, if it's on none, the mean of the sites), in eV", "methods_and_checks": ["Each is a ΔSCF shift in VASP, with a whole core hole, on r²SCAN's structure in a cell of 216 sites, and is positive for a higher binding energy. A small v is a vacancy. This method missed its lab check: r²SCAN's shifts of hosts' atoms were a mean 56% off those measured for the same bonds at surfaces, at interfaces and in films, mostly too large at charged defects and too small at neutral ones, and its shifts of guests were 89% off. That of Si–H in silicon had the wrong sign, and no metal's line was checked. With one k-point, atoms that should be alike beside a deep defect in silicon can differ in their places and shifts, and the most shifted of them is the one given. This host has shown the same error."], "members": [{"member": "Ga_P(-2)", "note": "The Ga is part of the defect itself, on no site of Ga's own or sharing one, and has 4 Ga at 2.33 Å.", "r²SCAN": -2.63, "HSE06": -2.69, "PBEsol": -2.34}, {"member": "Ga_i(+1)", "note": "The Ga is part of the defect itself, on no site of Ga's own or sharing one, and has 4 Ga at 2.57 Å and 6 P at 2.75 to 2.76 Å.", "r²SCAN": 0.17, "HSE06": 0.16, "PBEsol": 0.15}, {"member": "P_Ga(+2)", "note": "The Ga is on or near a site of its own, 3.9 Å from the nearest part of the defect, and has 4 P at 2.34 to 2.44 Å. It was chosen for its initial-state shift.", "r²SCAN": 0.65, "HSE06": 0.67, "PBEsol": 0.62}, {"member": "P_Ga(0)", "note": "The Ga is on or near a site of its own, 3.8 Å from the nearest part of the defect, and has 4 P at 2.32 to 2.38 Å. It was chosen for its initial-state shift.", "r²SCAN": -0.29, "HSE06": -0.29, "PBEsol": -0.26}, {"member": "P_i(+1)", "note": "The Ga is on or near a site of its own, 2.2 Å from the nearest part of the defect, and has 3 P at 2.22 to 2.26 Å.", "r²SCAN": 0.62, "HSE06": 0.66, "PBEsol": 0.54}, {"member": "P_i(-1)", "note": "The Ga is on or near a site of its own, 2.2 Å from the nearest part of the defect, and has 4 P at 2.25 to 2.38 Å. It was chosen for its initial-state shift.", "r²SCAN": -0.65, "HSE06": -0.66, "PBEsol": -0.6}, {"member": "v_Ga(-3)", "note": "The Ga is on or near a site of its own, 3.8 Å from the nearest part of the defect, and has 4 P at 2.31 to 2.39 Å. It was chosen for its initial-state shift.", "r²SCAN": -1.02, "HSE06": -1.03, "PBEsol": -0.96}, {"member": "v_Ga–v_P(-2)", "note": "The Ga is on or near a site of its own, 2.0 Å from the nearest part of the defect, and has 3 P at 2.41 to 2.49 Å and 1 Ga at 2.96 Å.", "r²SCAN": -0.67, "HSE06": -0.62, "PBEsol": -0.65}, {"member": "v_Ga–v_P(0)", "note": "The Ga is on or near a site of its own, 2.9 Å from the nearest part of the defect, and has 3 P at 2.29 to 2.31 Å. With the hole the lowest empty level lies only 0.10 eV in r²SCAN and 0.05 eV in PBEsol above the highest filled one, at this k-point. So some charge may have fallen towards that hole, or another final state may lie close by, and this shift is less sure.", "r²SCAN": 0.7, "HSE06": 0.81, "PBEsol": 0.63}, {"member": "v_P(+1)", "note": "The Ga is on or near a site of its own, 2.1 Å from the nearest part of the defect, and has 3 P at 2.38 to 2.44 Å.", "r²SCAN": 0.05, "HSE06": 0.12, "PBEsol": 0.06}, {"member": "v_P(+3)", "note": "The Ga is on or near a site of its own, 2.9 Å from the nearest part of the defect, and has 3 P at 2.29 Å. With the hole the lowest empty level lies only 0.19 eV in r²SCAN and 0.10 eV in PBEsol above the highest filled one, at this k-point. So some charge may have fallen towards that hole, or another final state may lie close by, and this shift is less sure.", "r²SCAN": 1.4, "HSE06": 1.5, "PBEsol": 1.31}, {"member": "v_P(-1)", "note": "The Ga is on or near a site of its own, 2.0 Å from the nearest part of the defect, and has 3 P at 2.38 to 2.58 Å and 1 Ga at 2.77 Å.", "r²SCAN": -0.58, "HSE06": -0.54, "PBEsol": -0.56}, {"member": "v_P(-3)", "note": "The Ga is on or near a site of its own, 1.8 Å from the nearest part of the defect, and has 3 P at 2.42 to 2.57 Å and 2 Ga at 2.84 Å. In the search for starts, the same atoms had a lower state as another defect, so this one is metastable.", "r²SCAN": -1.67, "HSE06": -1.67, "PBEsol": -1.56}], "agreement": {"margin": 0.1, "all methods": {"on_each_member's_sign": {"agree": 12, "disagree": 0, "too_close_to_tell": 1}, "on_each_pair's_order": {"agree": 71, "disagree": 0, "too_close_to_tell": 7}}, "HSE06 against r²SCAN": {"on_each_member's_sign": {"agree": 12, "disagree": 0, "too_close_to_tell": 1}, "on_each_pair's_order": {"agree": 71, "disagree": 0, "too_close_to_tell": 7}, "mean_difference": 0.0262, "mean_absolute_difference_as_percent_of_the_mean_size": 4.7, "mean_absolute_difference_in_changes_between_members_as_percent_of_their_mean_size": 4.5}, "PBEsol against r²SCAN": {"on_each_member's_sign": {"agree": 12, "disagree": 0, "too_close_to_tell": 1}, "on_each_pair's_order": {"agree": 71, "disagree": 0, "too_close_to_tell": 7}, "mean_difference": 0.0231, "mean_absolute_difference_as_percent_of_the_mean_size": 7.9, "mean_absolute_difference_in_changes_between_members_as_percent_of_their_mean_size": 8.4}}}, {"quantity": "the P 2p shift of any P that is bonded to H, or else of the defect's own P, or else of the one whose bonds it changes most, or if our count of bonds finds none, of the one within 5.5 Å that has the largest initial-state shift, against its own site in the perfect crystal (or, if it's on none, the mean of the sites), in eV", "methods_and_checks": ["Each is a ΔSCF shift in VASP, with a whole core hole, on r²SCAN's structure in a cell of 216 sites, and is positive for a higher binding energy. A small v is a vacancy. This method missed its lab check: r²SCAN's shifts of hosts' atoms were a mean 56% off those measured for the same bonds at surfaces, at interfaces and in films, mostly too large at charged defects and too small at neutral ones, and its shifts of guests were 89% off. That of Si–H in silicon had the wrong sign, and no metal's line was checked. In our tests on a few gas molecules, the frozen core of this PAW file for P made P 2p shifts about 8% larger than all-electron ΔSCF's in PySCF. With one k-point, atoms that should be alike beside a deep defect in silicon can differ in their places and shifts, and the most shifted of them is the one given. This host has shown the same error."], "members": [{"member": "Ga_P(-2)", "note": "The P is on or near a site of its own, 3.9 Å from the nearest part of the defect, and has 4 Ga at 2.33 to 2.39 Å. It was chosen for its initial-state shift.", "r²SCAN": -0.67, "HSE06": -0.68, "PBEsol": -0.63}, {"member": "Ga_i(+1)", "note": "The P is on or near a site of its own, 2.8 Å from the nearest part of the defect, and has 5 Ga at 2.37 to 2.75 Å. It was chosen for its initial-state shift.", "r²SCAN": 0.38, "HSE06": 0.4, "PBEsol": 0.37}, {"member": "Ga_i(+3)", "note": "The P is on or near a site of its own, 2.4 Å from the nearest part of the defect, and has 5 Ga at 2.38 to 2.53 Å. It was chosen for its initial-state shift. With the hole the lowest empty level lies only 0.14 eV in PBEsol above the highest filled one, at this k-point. So some charge may have fallen towards that hole, or another final state may lie close by, and this shift is less sure.", "r²SCAN": 1.2, "HSE06": 1.23, "PBEsol": 1.12}, {"member": "P_Ga(+2)", "note": "The P is part of the defect itself, on no site of P's own or sharing one, and has 4 P at 2.24 Å. With the hole the far atoms feel only part of the charge that they do of a hole in the perfect crystal (75% in r²SCAN and 72% in PBEsol). So some charge may have fallen towards that hole, or another final state may lie close by, and this shift is less sure.", "r²SCAN": 3.59, "HSE06": 3.69, "PBEsol": 3.25}, {"member": "P_Ga(0)", "note": "The P is part of the defect itself, on no site of P's own or sharing one, and has 3 P at 2.22 Å. Another P shifts the other way, by -0.86 eV in r²SCAN.", "r²SCAN": 1.3, "HSE06": 1.35, "PBEsol": 1.18}, {"member": "P_i(+1)", "note": "The P is part of the defect itself, on no site of P's own or sharing one, and has 2 P at 2.19 Å and 1 Ga at 2.22 Å.", "r²SCAN": 0.69, "HSE06": 0.72, "PBEsol": 0.63}, {"member": "P_i(-1)", "note": "The P is part of the defect itself, on no site of P's own or sharing one, and has 1 P at 2.12 Å and 2 Ga at 2.25 to 2.29 Å.", "r²SCAN": -1.36, "HSE06": -1.39, "PBEsol": -1.22}, {"member": "v_Ga(-3)", "note": "The P is on or near a site of its own, 2.1 Å from the nearest part of the defect, and has 3 Ga at 2.31 to 2.32 Å.", "r²SCAN": -1.65, "HSE06": -1.67, "PBEsol": -1.52}, {"member": "v_Ga–v_P(-2)", "note": "The P is on or near a site of its own, 2.1 Å from the nearest part of the defect, and has 3 Ga at 2.31 to 2.32 Å.", "r²SCAN": -1.45, "HSE06": -1.47, "PBEsol": -1.33}, {"member": "v_Ga–v_P(0)", "note": "The P is on or near a site of its own, 2.1 Å from the nearest part of the defect, and has 3 Ga at 2.31 to 2.33 Å.", "r²SCAN": -0.93, "HSE06": -0.94, "PBEsol": -0.83}, {"member": "v_P(+1)", "note": "The P is on or near a site of its own, 3.9 Å from the nearest part of the defect, and has 4 Ga at 2.31 to 2.39 Å. It was chosen for its initial-state shift.", "r²SCAN": 0.42, "HSE06": 0.44, "PBEsol": 0.39}, {"member": "v_P(+3)", "note": "The P is on or near a site of its own, 3.9 Å from the nearest part of the defect, and has 4 Ga at 2.29 to 2.41 Å. It was chosen for its initial-state shift.", "r²SCAN": 0.95, "HSE06": 0.97, "PBEsol": 0.9}, {"member": "v_P(-1)", "note": "The P is on or near a site of its own, 3.9 Å from the nearest part of the defect, and has 4 Ga at 2.35 to 2.38 Å. It was chosen for its initial-state shift.", "r²SCAN": -0.45, "HSE06": -0.45, "PBEsol": -0.43}, {"member": "v_P(-3)", "note": "The P is on or near a site of its own, 3.9 Å from the nearest part of the defect, and has 4 Ga at 2.32 to 2.42 Å. It was chosen for its initial-state shift. In the search for starts, the same atoms had a lower state as another defect, so this one is metastable.", "r²SCAN": -1.11, "HSE06": -1.12, "PBEsol": -1.05}], "agreement": {"margin": 0.1, "all methods": {"on_each_member's_sign": {"agree": 14, "disagree": 0}, "on_each_pair's_order": {"agree": 88, "disagree": 0, "too_close_to_tell": 3}}, "HSE06 against r²SCAN": {"on_each_member's_sign": {"agree": 14, "disagree": 0}, "on_each_pair's_order": {"agree": 88, "disagree": 0, "too_close_to_tell": 3}, "mean_difference": 0.0121, "mean_absolute_difference_as_percent_of_the_mean_size": 2.3, "mean_absolute_difference_in_changes_between_members_as_percent_of_their_mean_size": 2.3}, "PBEsol against r²SCAN": {"on_each_member's_sign": {"agree": 14, "disagree": 0}, "on_each_pair's_order": {"agree": 88, "disagree": 0, "too_close_to_tell": 3}, "mean_difference": -0.00571, "mean_absolute_difference_as_percent_of_the_mean_size": 8.0, "mean_absolute_difference_in_changes_between_members_as_percent_of_their_mean_size": 8.6}}}]}